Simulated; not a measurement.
{"series": "Selective deposition: each precursor on a layer of HexSH [hexanethiol] on bare W(110)", "what_changes": "the precursor", "about": "These values are gathered from the members' own records, and the series may have further members that aren't given here. A pair of members is compared in the methods that have both. The methods disagree on it if two put it in opposite orders, each by more than any stated margin, and it's otherwise too close to tell if one is within that margin. Signs are counted likewise. A percentage is null where the mean size is within the margin. Agreement between methods doesn't show that they're right.", "quantities": [{"quantity": "the whole precursor's adsorption energy on the full layer, in eV", "methods_and_checks": ["Plane-wave PAW DFT on slabs in the DFT code. Learned potentials proposed the structures, r²SCAN+rVV10 converged them, and any other method is a single point on those. Energies have no zero-point terms. Each member has the fastest of its searched reactions, by transition-state theory at 250 °C and 10 Pa, so the sort can change along the series. A product can fall back until its by-product leaves, or until a further step uses it up, which is assumed to take a second. An H atom that splits off an arriving molecule on a metal is assumed not to return. The layer is one packing in a small periodic cell, on an ideal slab, and a missing molecule repeats in every cell. A real layer has a range of gaps, and boundaries and dirt, and can spread aside to make room. A co-reactant can also change it, as by hydrolysing a silane's remaining ligands. So these numbers don't say whether a real film grows. No barrier in a layer has been checked against a measurement. Forty cases on layers were searched again, from another seed and with twice the effort. In r²SCAN+rVV10, 76 bound states moved by 0.06 eV on average (5% of the binding), and three were lower by 0.2 to 0.9 eV. 126 reactions' tops moved by 0.15 eV (13% of their mean distance from the gas's level): 12 were lower by 0.2 to 1.3 eV, and 14 higher by 0.2 to 1.0. So the fastest rate at 250 °C moved over a hundredfold on 17 of 75 faces. Both searches share their potentials and their rules for sites, and can miss the same path. These are calculated steps on ideal slabs, and no forecast of whether or where a film grows, even where the methods agree. A rule that we built on such steps called 22 of 50 published cases of selective deposition rightly (44%), where always saying “no selectivity” gets 25."], "members": [{"member": "HfCl₄ [hafnium tetrachloride]", "r²SCAN+rVV10": -0.27, "rev-vdW-DF2": -0.2, "optB88-vdW": -0.33}, {"member": "MoCl₅ [molybdenum pentachloride]", "note": "It's held by a transfer of charge, with no bond, and so this depends on its coverage.", "r²SCAN+rVV10": -1.41, "rev-vdW-DF2": -1.1, "optB88-vdW": -1.28}]}, {"quantity": "the energy of the fastest reaction's top on the full layer, from the reactants, in eV"}, {"quantity": "the whole precursor's adsorption energy on the layer with one molecule missing, in eV", "methods_and_checks": ["Plane-wave PAW DFT on slabs in the DFT code. Learned potentials proposed the structures, r²SCAN+rVV10 converged them, and any other method is a single point on those. Energies have no zero-point terms. Each member has the fastest of its searched reactions, by transition-state theory at 250 °C and 10 Pa, so the sort can change along the series. A product can fall back until its by-product leaves, or until a further step uses it up, which is assumed to take a second. An H atom that splits off an arriving molecule on a metal is assumed not to return. The layer is one packing in a small periodic cell, on an ideal slab, and a missing molecule repeats in every cell. A real layer has a range of gaps, and boundaries and dirt, and can spread aside to make room. A co-reactant can also change it, as by hydrolysing a silane's remaining ligands. So these numbers don't say whether a real film grows. No barrier in a layer has been checked against a measurement. Forty cases on layers were searched again, from another seed and with twice the effort. In r²SCAN+rVV10, 76 bound states moved by 0.06 eV on average (5% of the binding), and three were lower by 0.2 to 0.9 eV. 126 reactions' tops moved by 0.15 eV (13% of their mean distance from the gas's level): 12 were lower by 0.2 to 1.3 eV, and 14 higher by 0.2 to 1.0. So the fastest rate at 250 °C moved over a hundredfold on 17 of 75 faces. Both searches share their potentials and their rules for sites, and can miss the same path. These are calculated steps on ideal slabs, and no forecast of whether or where a film grows, even where the methods agree. A rule that we built on such steps called 22 of 50 published cases of selective deposition rightly (44%), where always saying “no selectivity” gets 25."], "members": [{"member": "HfCl₄ [hafnium tetrachloride]", "r²SCAN+rVV10": -0.47, "rev-vdW-DF2": -0.44, "optB88-vdW": -0.65}, {"member": "MoCl₅ [molybdenum pentachloride]", "note": "It binds more strongly beyond a barrier to its entry. It's held by a transfer of charge, with no bond, and so this depends on its coverage.", "r²SCAN+rVV10": -1.81, "rev-vdW-DF2": -1.51, "optB88-vdW": -1.8}]}, {"quantity": "the energy of the fastest reaction's top on the layer with one molecule missing, from the reactants, in eV"}]}